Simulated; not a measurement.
{"material": "amorphous Ge₂₄Sb₂₄Te₅₂", "family": "chalcogenide glasses", "design": {"Ge": 24, "As": 0, "Sb": 24, "Si": 0, "Ga": 0, "chalcogens": {"Te": 100}}, "nominal_atomic_percent": {"Ge": 24, "Sb": 24, "Te": 52.0}, "method": "One small cell of this glass, which a learned potential quenched from the melt. r²SCAN-D3 in the DFT code relaxed the atoms without spin, in a cell whose volume the potential had set, and HSE06 was run on the result. A gap lies between a cell's highest filled and lowest empty levels at Γ. The gap without tail states leaves about four orbitals per hundred atoms out of each band. The formation energy is from the elements' crystals, with no correction. The quench is many orders of magnitude faster than any real melt's, and the glass has no hydrogen or pores, so a deposited film may be denser or lighter. This composition may crystallise or unmix when it is really melted. In tests r²SCAN-D3 lowered the potential's resting cells by 20 to 75 meV/atom, so the potential's structures are approximate.", "check_against_measurements": "None of these values has been checked against measurements.", "atoms_in_the_cell": {"Ge": 19, "Sb": 20, "Te": 43}, "shows_crystalline_order": false, "formation_energy_ev_per_atom": 0.029, "r2scan_gap_ev": 0.319, "r2scan_gap_without_tail_states_ev": 0.912, "hse06_gap_ev": 0.508, "hse06_gap_without_tail_states_ev": 1.16, "relaxation": {"converged": true, "steps": 19, "energy_change_ev": -2.585, "largest_force_left_ev_per_angstrom": 0.061}, "structure_from_the_learned_potential": {"cubic_cell_side_angstrom": 13.855, "positions_angstrom": {"Ge": [[2.796, 11.591, 1.407], [4.91, 5.742, 11.629], [5.26, 8.49, 9.111], [3.801, 11.245, 7.31], [4.123, 3.596, 12.558], [7.115, 11.958, 11.058], [12.372, 13.28, 9.84], [9.666, 7.577, 2.439], [12.09, 0.75, 13.848], [5.488, 1.769, 9.135], [6.268, 12.044, 1.029], [1.392, 8.674, 8.548], [7.846, 10.809, 7.395], [1.817, 6.373, 9.304], [8.556, 0.758, 2.422], [6.292, 0.269, 5.217], [7.994, 3.426, 10.937], [12.01, 6.443, 10.034], [3.746, 10.554, 3.545]], "Sb": [[0.151, 9.348, 11.966], [1.161, 6.019, 5.615], [4.439, 5.8, 8.934], [10.693, 5.295, 6.462], [1.35, 5.366, 1.708], [2.974, 2.619, 8.554], [2.542, 0.226, 11.971], [0.401, 13.426, 3.819], [12.366, 7.276, 5.108], [9.108, 0.575, 8.452], [11.273, 4.378, 1.574], [8.097, 6.263, 5.54], [10.167, 13.746, 5.776], [13.301, 10.61, 3.824], [5.158, 6.577, 1.646], [0.976, 3.616, 4.0], [9.74, 0.883, 12.463], [12.402, 7.004, 2.232], [11.602, 0.144, 2.662], [13.805, 12.237, 7.772]], "Te": [[7.375, 3.494, 8.316], [8.408, 8.855, 0.563], [12.779, 9.2, 9.293], [11.998, 3.266, 4.083], [6.323, 13.145, 8.169], [13.552, 12.974, 12.233], [8.568, 12.168, 13.578], [4.033, 3.864, 1.346], [8.671, 2.653, 0.511], [9.973, 12.139, 9.907], [3.685, 12.844, 5.065], [8.064, 12.041, 4.853], [3.167, 9.907, 10.067], [5.69, 9.3, 6.581], [0.156, 4.774, 8.0], [8.302, 5.334, 2.854], [11.558, 11.083, 6.397], [1.779, 3.022, 11.446], [0.81, 9.926, 1.178], [10.812, 6.556, 12.536], [7.395, 9.334, 10.436], [11.281, 9.227, 12.974], [2.015, 0.235, 1.48], [0.82, 6.524, 11.781], [1.818, 9.575, 6.155], [5.725, 1.568, 11.803], [11.928, 1.95, 8.994], [10.807, 3.563, 11.079], [13.348, 3.078, 0.114], [9.322, 8.706, 4.794], [13.505, 0.867, 6.416], [6.209, 9.9, 2.577], [3.959, 2.484, 5.733], [5.824, 0.446, 2.271], [4.389, 11.533, 13.108], [2.578, 13.687, 9.106], [7.46, 5.791, 11.983], [11.09, 11.309, 2.152], [4.163, 7.73, 13.136], [2.863, 7.452, 3.08], [9.731, 6.872, 8.592], [8.462, 2.182, 4.751], [4.496, 5.17, 5.75]]}}, "structure_relaxed_by_dft": {"cubic_cell_side_angstrom": 13.855, "positions_angstrom": {"Ge": [[2.817, 11.833, 1.106], [5.508, 5.887, 11.761], [5.125, 8.843, 9.171], [3.494, 11.511, 6.998], [4.543, 3.799, 12.688], [7.332, 11.907, 11.018], [12.144, 13.25, 10.136], [9.428, 7.627, 2.395], [11.75, 0.47, 0.141], [5.644, 1.954, 9.156], [6.206, 11.89, 0.98], [1.531, 8.797, 8.512], [8.083, 10.188, 6.953], [2.075, 6.573, 9.422], [8.46, 0.732, 2.555], [6.133, 0.307, 5.289], [8.331, 3.372, 11.094], [11.93, 6.09, 9.895], [3.24, 10.628, 3.268]], "Sb": [[0.057, 9.383, 11.799], [1.334, 6.119, 5.328], [4.692, 6.134, 9.123], [11.0, 5.029, 6.434], [1.684, 4.58, 1.599], [3.224, 3.003, 8.457], [2.952, 0.42, 11.948], [0.175, 13.337, 3.814], [12.435, 7.143, 5.198], [9.069, 0.533, 8.595], [11.294, 4.45, 1.611], [8.234, 5.71, 5.669], [10.143, 13.732, 5.852], [13.028, 10.566, 4.165], [5.037, 6.868, 2.318], [1.155, 3.414, 4.232], [9.458, 0.597, 12.576], [12.195, 7.192, 2.336], [11.152, 13.743, 2.744], [13.616, 12.271, 7.98]], "Te": [[7.622, 3.582, 8.514], [7.767, 8.425, 0.604], [12.904, 9.113, 9.135], [12.065, 3.115, 3.959], [6.251, 13.425, 8.129], [13.287, 12.581, 12.565], [8.581, 11.772, 13.551], [4.508, 3.899, 1.603], [8.762, 2.525, 0.628], [9.834, 11.809, 9.718], [3.131, 13.0, 4.64], [7.977, 12.059, 4.92], [3.042, 10.337, 9.984], [5.485, 9.416, 6.571], [0.581, 4.956, 8.007], [8.241, 5.307, 2.809], [11.409, 11.101, 6.522], [2.199, 3.281, 11.691], [0.48, 10.778, 0.919], [11.292, 6.39, 12.703], [7.296, 9.25, 10.524], [11.211, 9.149, 12.645], [2.58, 0.595, 1.099], [0.943, 6.597, 11.818], [1.773, 9.57, 6.053], [5.717, 1.43, 11.92], [11.861, 1.803, 9.012], [11.069, 3.635, 11.003], [13.188, 2.634, 0.133], [8.95, 8.391, 5.003], [13.44, 0.733, 6.266], [5.776, 9.932, 2.812], [4.248, 3.201, 5.599], [5.77, 0.389, 2.039], [4.487, 11.502, 12.889], [2.494, 0.274, 8.856], [8.092, 5.826, 12.139], [10.913, 10.95, 2.332], [4.414, 7.584, 13.305], [2.049, 7.294, 2.434], [9.775, 6.828, 8.442], [8.199, 2.155, 4.824], [4.768, 6.007, 5.599]]}}, "run_times": ["a learned potential's quench at 0.5 K/ps in LAMMPS, 4 melts to a run, 4 runs (400 atoms): 6,516 to 6,586 s each on 4 vCPUs (AMD EPYC).", "a learned potential's quench of 6 small cells in LAMMPS (83 atoms): 302 s on 4 vCPUs (AMD EPYC).", "r²SCAN-D3 relaxation, 6 runs (78 to 83 atoms): 138 to 983 s each on 16 vCPUs (AMD EPYC, Intel Xeon).", "r²SCAN-D3 single point, 6 runs (78 to 83 atoms): 10 to 17 s each on 16 vCPUs (AMD EPYC).", "HSE06 single point, 6 runs (78 to 83 atoms): 31 to 134 s each on 16 vCPUs (AMD EPYC, Intel Xeon)."]}